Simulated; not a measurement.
{"material": "Fm-3m ThN(100) on P-3c1 Mg₄Nb₂O₉(0001)", "family": "metals on semiconductors and insulators", "design": {"substrate": "Mg4Nb2O9", "film": "ThN", "fit": 1}, "method": "One abrupt interface between two stoichiometric slabs in vacuum, at 0 K, with the film strained to the substrate. Indices are on the axes of each space group's standard setting. Each crystal was relaxed beforehand in r²SCAN+rVV10 in VASP. The learned potential PET-MAD ranked its faces and endings, and with D3 chose the arrangement, and but for magnetic metals and some other magnets set the film's thinning and inner displacements and each slab's far face, which DFT holds as they are. r²SCAN+rVV10 in our DFT code (PAW, 480 eV, dipole correction) relaxed up to 6 Å on each side of the interface, and the same atoms of each slab alone, for up to three pairs of endings. The values are those of the pair with the highest work of separation less the cost of its two cuts, which is the potential's less what the bare slabs gain in DFT. Band edges are those of the unstrained bulk crystals in HSE06, plus any spin–orbit shift from r²SCAN in VASP, lined up by the atoms' potentials in each slab's middle, and followed to the interface along any field there.", "check_against_measurements": {"summary": "The barriers were compared with published measurements on 249 pairs, whatever face was measured and with a pair's two barriers related by its measured gap, and were 0.45 eV off for electrons and 0.53 for holes (root mean square), with the largest misses on wide gaps. Their differences between two substrates under one metal beat predicting none, though for electrons only narrowly without the gaps of over 5 eV, but those between two metals on one substrate didn't: they were 0.44 eV off against 0.38, though 70% of those measured at 0.2 eV or more had the right sign. The works were compared with those of 62 pairs, mostly from liquid drops on ceramics or glass and then raised by 28% (the median by which the solid metals' calculated surface energies exceed their liquids' measured surface tensions), and were 0.76 J/m² too high on average, most of all on nitrides, SiC and diamond, and their differences were worse than predicting none (1.04 against 0.54 J/m²). The dipole is unchecked. Where two metals' barriers were calculated to differ by 0.65 eV or more, the measured difference was typically a third of that, so a ranking of metals is the calculation's, and may not hold in real contacts. The 25 electron barriers that were calculated at 0.6 eV or less, with 1.5 eV or more for holes, were 0.5 eV too low on average. About a fifth of the library was added after this comparison: most of its magnets, ordered alloys and semimetals, every crystal of over 24 atoms, and those with Pr, Nd or a noble gas. Eleven electron barriers with those metals, seven of them Cr's, were then 0.77 eV off, or 0.43 without Cr on BN, which was 2.2 eV too low. Three more were stopped unfinished.", "properties": {"electron barrier": {"bar": "missed, with an error in a change of substrate of 0.63 eV, against a bar of 0.40 and 1.31 for predicting no change", "least_change_taken_as_resolved": "0.65 eV"}, "hole barrier": {"bar": "missed, with an error in a change of substrate of 0.80 eV, against a bar of 0.40 and 1.71 for predicting no change", "least_change_taken_as_resolved": "0.8 eV"}}, "failed": {"a barrier's change between two metals on one substrate": "an error of 0.44 eV, against a bar of 0.40 and 0.38 for predicting no change", "work of separation": "an error in a change of 1.04 J/m², against a bar of 0.45 and 0.54 for predicting no change"}}, "known_limit": "Against measurements of liquid metals on crystals with a gap, this method's works of separation did worse than predicting no change. They are those of ideal, clean faces, and can be many times the measured ones, above all on diamond, SiC and nitrides.", "warnings": ["Only those faces of Mg₄Nb₂O₉ that have small cells were tried, so it may have one of lower energy.", "Nothing tests how far the two crystals would react in time, or whether this interface could be grown. Other faces, endings or oxygen contents can give very different values."], "caution": "Some of these results are doubtful; see the notes after them.", "substrate": {"formula": "Mg4Nb2O9", "space_group": "P-3c1", "lattice_lengths_A": [5.138, 5.138, 13.939], "face": "(0001)", "cells_in_the_ending": 1, "outer_planes_before_relaxing": "Mg, O₃ at 0.9 Å, Nb at 1.7 Å, Mg at 2.4 Å", "on_the_relaxed_bare_face": "each element's outermost atom lies at a depth of 0.0 Å for Mg, 0.3 Å for O and 1.1 Å for Nb", "hse06_gap_eV": 5.25, "r2scan_rvv10_gap_without_spin_orbit_coupling_eV": 4.14, "spin_orbit_coupling_included": true, "bare_ionisation_energy_eV": 6.45, "bare_electron_affinity_eV": 1.21}, "film": {"formula": "ThN", "space_group": "Fm-3m", "lattice_lengths_A": [5.16, 5.16, 5.16], "face": "(100)", "cells_in_the_ending": 1, "outer_planes_before_relaxing": "ThN, ThN at 2.6 Å", "on_the_relaxed_bare_face": "each element's outermost atom lies at a depth of 0.0 Å for N and 0.0 Å for Th", "note": "The lattice lengths are the unstrained crystal's, and the bare levels the strained film's.", "bare_work_function_eV": 2.4}, "fit": "5 cells of ThN(100) on 3 of Mg₄Nb₂O₉(0001), with [001] along [11-20], in 68.6 Å² and 185 atoms; the film is strained by +3.5% and −0.4% in the plane and −0.7% along its normal", "values": {"electron_barrier_eV": 1.04, "hole_barrier_eV": 4.21, "work_of_separation_J_per_m2": 2.09, "shortest_distance_across_A": 2.17, "interface_dipole_eV": 0.15}, "standard_errors": {}, "definitions": {"electron_barrier_eV": "The substrate's conduction edge less the Fermi level.", "hole_barrier_eV": "The Fermi level less the substrate's valence edge.", "work_of_separation_J_per_m2": "The energy to part the interface into two relaxed slabs, with the film still strained.", "shortest_distance_across_A": "The shortest distance between an atom of the substrate and one of the film.", "interface_dipole_eV": "How far joining raises the film's levels against the substrate's, from where a common vacuum level puts them."}, "search": ["the learned potential PET-MAD, with D3's dispersion, relaxed 32 placings, and has a work of separation of 1.97 J/m² for this one", "Mg₄Nb₂O₉ ends, before relaxing and in one cell of its face, in Mg, O₃ at 0.9 Å, Nb at 1.7 Å, Mg at 2.4 Å", "ThN ends, before relaxing and in one cell of its face, in ThN, ThN at 2.6 Å"], "other_endings": [], "bonding": "shortest distance across 2.17 Å (N–Mg, the film's atom first); contacts within 1.17 times their covalent radii and 0.7 Å of both atoms' shortest: N–Mg 1.5 per nm² at 2.17 Å, Th–O 19.0 per nm² at 2.42–3.17 Å, Th–Mg 1.5 per nm² at 3.13 Å", "structure": {"cell_A": [[5.138, 0.0, 0.0], [-2.569, 13.348, 0.0], [0.0, 0.0, 44.8]], "symbols": "Mg O O O Nb Mg O O O Mg Nb O O O Mg Mg O O O Nb Mg O O O Mg Nb O O O Mg Mg O O O Nb Mg O O O Mg Nb O O O Mg Mg O O O Nb Mg O O O Mg Nb O O O Mg Mg O O O Nb Mg O O O Mg Nb O O O Mg Mg O O O Nb Mg O O O Mg Nb O O O Mg Mg O O O Nb Mg O O O Mg Nb O O O Mg Mg O O O Nb Mg O O O Mg Nb O O O Mg Mg O O O Nb Mg O O O Mg Nb O O O Mg Th N Th N Th N Th N Th N Th N Th N Th N Th N Th N Th N Th N Th N Th N Th N Th N Th N Th N Th N Th N Th N Th N Th N Th N Th N", "substrate_atoms": 135, "positions_from_the_learned_potential_A": [[-0.0, 2.96, 6.8], [4.18, 1.39, 7.14], [1.68, 0.13, 7.15], [1.84, 2.92, 7.15], [2.57, 13.35, 7.96], [2.57, 1.48, 8.53], [3.32, 3.15, 9.46], [0.74, 1.3, 9.46], [1.06, 13.34, 9.46], [-0.0, 2.97, 10.33], [-2.57, 13.35, 10.97], [1.6, 3.03, 11.78], [4.28, 4.32, 11.78], [4.39, 1.55, 11.78], [2.57, 1.48, 12.73], [-0.0, 2.97, 13.19], [0.97, 1.42, 14.14], [3.42, 0.13, 14.14], [3.32, 2.9, 14.14], [0.0, 0.0, 14.94], [2.57, 1.48, 15.63], [4.39, 1.29, 16.44], [1.82, 3.16, 16.44], [1.49, 0.0, 16.44], [-0.0, 2.97, 17.26], [0.0, 0.0, 17.95], [3.54, 3.03, 18.75], [0.85, 4.32, 18.75], [0.75, 1.55, 18.75], [2.57, 1.48, 19.7], [-0.0, 2.97, 20.16], [4.17, 1.42, 21.11], [1.72, 0.13, 21.11], [1.82, 2.9, 21.11], [2.57, 13.35, 21.94], [2.55, 1.52, 22.33], [3.33, 2.96, 23.53], [0.94, 1.47, 23.56], [3.32, 0.11, 23.5], [0.0, 3.0, 24.56], [5.05, 0.03, 24.57], [1.77, 3.01, 25.8], [4.27, 4.47, 25.86], [4.33, 1.54, 25.8], [2.52, 1.4, 24.95], [2.57, 7.41, 6.8], [1.61, 5.84, 7.14], [4.25, 4.58, 7.15], [-0.73, 7.37, 7.15], [2.57, 4.45, 7.96], [-0.0, 5.93, 8.53], [0.76, 7.6, 9.46], [3.31, 5.75, 9.46], [1.06, 4.44, 9.46], [2.57, 7.42, 10.33], [2.57, 4.45, 10.97], [-0.97, 7.48, 11.78], [1.72, 8.77, 11.78], [1.82, 6.0, 11.78], [-0.0, 5.93, 12.73], [2.57, 7.42, 13.19], [3.54, 5.87, 14.14], [0.85, 4.58, 14.14], [0.75, 7.35, 14.14], [2.57, 4.45, 14.94], [-0.0, 5.93, 15.63], [1.82, 5.74, 16.44], [-0.75, 7.61, 16.44], [4.06, 4.45, 16.44], [2.57, 7.42, 17.26], [2.57, 4.45, 17.95], [0.97, 7.48, 18.75], [3.42, 8.77, 18.75], [3.32, 6.0, 18.75], [-0.0, 5.93, 19.7], [2.57, 7.42, 20.16], [1.6, 5.87, 21.11], [-0.85, 4.58, 21.11], [-0.75, 7.35, 21.11], [2.58, 4.44, 22.02], [0.03, 5.92, 22.29], [0.79, 7.49, 23.5], [3.56, 5.91, 23.49], [0.84, 4.57, 23.54], [2.66, 7.48, 24.31], [2.57, 4.51, 24.7], [-0.9, 7.48, 25.7], [1.92, 8.99, 25.72], [1.7, 6.06, 25.71], [-0.02, 5.94, 24.78], [-0.0, 11.86, 6.8], [-0.95, 10.28, 7.14], [1.68, 9.03, 7.15], [1.84, 11.82, 7.15], [-0.0, 8.9, 7.96], [2.57, 10.38, 8.53], [-1.81, 12.05, 9.46], [0.74, 10.2, 9.46], [-1.51, 8.89, 9.46], [-0.0, 11.86, 10.33], [0.0, 8.9, 10.97], [1.6, 11.93, 11.78], [-0.85, 13.22, 11.78], [-0.75, 10.45, 11.78], [2.57, 10.38, 12.73], [-0.0, 11.87, 13.19], [0.97, 10.32, 14.14], [-1.72, 9.03, 14.14], [-1.82, 11.8, 14.14], [-0.0, 8.9, 14.94], [2.57, 10.38, 15.63], [-0.75, 10.19, 16.44], [1.82, 12.06, 16.44], [1.49, 8.9, 16.44], [-0.0, 11.87, 17.26], [-0.0, 8.9, 17.95], [-1.6, 11.93, 18.75], [0.85, 13.22, 18.75], [0.75, 10.45, 18.75], [2.57, 10.38, 19.7], [-0.0, 11.87, 20.16], [-0.97, 10.32, 21.11], [1.72, 9.03, 21.11], [1.82, 11.8, 21.11], [-0.02, 8.91, 21.89], [2.57, 10.34, 22.49], [-1.83, 11.85, 23.49], [0.81, 10.15, 23.43], [-1.41, 8.93, 23.44], [-0.03, 11.81, 24.3], [0.17, 8.87, 24.91], [1.43, 12.07, 25.7], [-1.06, 13.15, 25.79], [-0.55, 10.37, 25.82], [2.77, 10.77, 26.01], [0.4, 0.33, 38.0], [2.96, 0.34, 37.94], [2.96, 0.34, 35.51], [0.39, 0.34, 35.65], [0.39, 0.34, 33.03], [2.96, 0.34, 33.03], [2.95, 0.43, 30.58], [0.37, 0.35, 30.41], [0.36, 0.6, 27.82], [2.93, 0.5, 28.22], [0.4, 5.67, 38.0], [2.96, 5.68, 37.94], [2.96, 5.68, 35.51], [0.39, 5.68, 35.65], [0.39, 5.68, 33.03], [2.96, 5.68, 33.03], [2.98, 5.59, 30.59], [0.4, 5.61, 30.44], [0.43, 5.48, 27.86], [3.0, 5.63, 28.26], [2.96, 3.0, 38.0], [0.39, 3.01, 37.94], [0.39, 3.01, 35.51], [2.96, 3.01, 35.65], [2.96, 3.01, 33.03], [0.39, 3.01, 33.03], [0.42, 3.01, 30.59], [2.99, 3.03, 30.41], [3.06, 3.05, 27.83], [0.37, 3.0, 28.29], [0.4, 11.01, 38.0], [2.96, 11.02, 37.94], [2.96, 11.02, 35.51], [0.39, 11.02, 35.65], [0.39, 11.02, 33.03], [2.96, 11.02, 33.03], [2.93, 11.06, 30.43], [0.36, 11.08, 30.29], [0.33, 11.52, 27.81], [2.86, 11.27, 28.07], [2.96, 8.34, 38.0], [0.39, 8.35, 37.94], [0.39, 8.35, 35.51], [2.96, 8.35, 35.65], [2.96, 8.35, 33.03], [0.39, 8.35, 33.03], [0.39, 8.29, 30.47], [2.97, 8.33, 30.28], [2.9, 7.93, 27.82], [0.53, 7.82, 28.24]], "relaxed_positions_A": [[-0.0, 2.96, 6.8], [4.18, 1.39, 7.14], [1.68, 0.13, 7.15], [1.84, 2.92, 7.15], [2.57, 13.35, 7.96], [2.57, 1.48, 8.53], [3.32, 3.15, 9.46], [0.74, 1.3, 9.46], [1.06, 13.34, 9.46], [-0.0, 2.97, 10.33], [-2.57, 13.35, 10.97], [1.6, 3.03, 11.78], [4.28, 4.32, 11.78], [4.39, 1.55, 11.78], [2.57, 1.48, 12.73], [0.0, 2.97, 13.19], [0.97, 1.42, 14.14], [3.42, 0.13, 14.14], [3.32, 2.9, 14.14], [0.0, 0.0, 14.94], [2.57, 1.48, 15.63], [4.39, 1.29, 16.44], [1.82, 3.16, 16.44], [1.49, 0.0, 16.44], [0.0, 2.97, 17.26], [0.0, 0.0, 17.95], [3.54, 3.03, 18.75], [0.85, 4.32, 18.75], [0.75, 1.55, 18.75], [2.57, 1.48, 19.7], [0.0, 2.97, 20.16], [4.17, 1.42, 21.11], [1.72, 0.13, 21.11], [1.82, 2.9, 21.11], [2.56, 13.35, 21.98], [2.55, 1.51, 22.33], [3.34, 2.95, 23.55], [0.93, 1.45, 23.57], [3.34, 0.09, 23.5], [0.01, 2.99, 24.61], [5.06, 0.03, 24.59], [1.78, 2.98, 25.79], [4.28, 4.46, 25.86], [4.34, 1.54, 25.81], [2.53, 1.37, 24.96], [2.57, 7.41, 6.8], [1.61, 5.84, 7.14], [4.25, 4.58, 7.15], [-0.73, 7.37, 7.15], [2.57, 4.45, 7.96], [-0.0, 5.93, 8.53], [0.76, 7.6, 9.46], [3.31, 5.75, 9.46], [1.06, 4.44, 9.46], [2.57, 7.42, 10.33], [2.57, 4.45, 10.97], [-0.97, 7.48, 11.78], [1.72, 8.77, 11.78], [1.82, 6.0, 11.78], [0.0, 5.93, 12.73], [2.57, 7.42, 13.19], [3.54, 5.87, 14.14], [0.85, 4.58, 14.14], [0.75, 7.35, 14.14], [2.57, 4.45, 14.94], [0.0, 5.93, 15.63], [1.82, 5.74, 16.44], [-0.75, 7.61, 16.44], [4.06, 4.45, 16.44], [2.57, 7.42, 17.26], [2.57, 4.45, 17.95], [0.97, 7.48, 18.75], [3.42, 8.77, 18.75], [3.32, 6.0, 18.75], [0.0, 5.93, 19.7], [2.57, 7.42, 20.16], [1.6, 5.87, 21.11], [-0.85, 4.58, 21.11], [-0.75, 7.35, 21.11], [2.58, 4.44, 22.05], [0.02, 5.91, 22.29], [0.79, 7.47, 23.49], [3.55, 5.88, 23.49], [0.85, 4.56, 23.54], [2.66, 7.47, 24.34], [2.57, 4.49, 24.7], [-0.91, 7.47, 25.72], [1.93, 8.98, 25.71], [1.7, 6.04, 25.7], [-0.03, 5.93, 24.79], [-0.0, 11.86, 6.8], [-0.95, 10.28, 7.14], [1.68, 9.03, 7.15], [1.84, 11.82, 7.15], [-0.0, 8.9, 7.96], [2.57, 10.38, 8.53], [-1.81, 12.05, 9.46], [0.74, 10.2, 9.46], [-1.51, 8.89, 9.46], [-0.0, 11.86, 10.33], [0.0, 8.9, 10.97], [1.6, 11.93, 11.78], [-0.85, 13.22, 11.78], [-0.75, 10.45, 11.78], [2.57, 10.38, 12.73], [0.0, 11.87, 13.19], [0.97, 10.32, 14.14], [-1.72, 9.03, 14.14], [-1.82, 11.8, 14.14], [0.0, 8.9, 14.94], [2.57, 10.38, 15.63], [-0.75, 10.19, 16.44], [1.82, 12.06, 16.44], [1.49, 8.9, 16.44], [0.0, 11.87, 17.26], [0.0, 8.9, 17.95], [-1.6, 11.93, 18.75], [0.85, 13.22, 18.75], [0.75, 10.45, 18.75], [2.57, 10.38, 19.7], [0.0, 11.87, 20.16], [-0.97, 10.32, 21.11], [1.72, 9.03, 21.11], [1.82, 11.8, 21.11], [-0.02, 8.92, 21.9], [2.56, 10.35, 22.5], [-1.85, 11.83, 23.55], [0.8, 10.15, 23.43], [-1.42, 8.91, 23.44], [-0.03, 11.8, 24.35], [0.18, 8.84, 24.9], [1.43, 12.06, 25.74], [-1.04, 13.13, 25.8], [-0.54, 10.33, 25.86], [2.77, 10.76, 25.97], [0.41, 0.36, 38.09], [2.98, 0.37, 38.02], [2.98, 0.37, 35.59], [0.41, 0.37, 35.74], [0.41, 0.37, 33.11], [2.98, 0.37, 33.11], [2.96, 0.42, 30.62], [0.39, 0.38, 30.37], [0.37, 0.57, 27.83], [2.98, 0.5, 28.27], [0.41, 5.7, 38.09], [2.98, 5.71, 38.02], [2.98, 5.7, 35.59], [0.41, 5.71, 35.74], [0.41, 5.71, 33.11], [2.98, 5.71, 33.11], [3.0, 5.65, 30.63], [0.43, 5.66, 30.42], [0.44, 5.58, 27.87], [3.02, 5.73, 28.29], [2.98, 3.03, 38.09], [0.41, 3.04, 38.02], [0.41, 3.04, 35.59], [2.98, 3.04, 35.74], [2.98, 3.04, 33.11], [0.41, 3.04, 33.11], [0.43, 3.04, 30.63], [3.01, 3.05, 30.39], [3.08, 3.07, 27.83], [0.37, 3.02, 28.32], [0.41, 11.04, 38.09], [2.98, 11.05, 38.02], [2.98, 11.04, 35.59], [0.41, 11.04, 35.74], [0.41, 11.05, 33.11], [2.98, 11.05, 33.11], [2.96, 11.06, 30.51], [0.38, 11.1, 30.3], [0.34, 11.41, 27.84], [2.87, 11.18, 28.1], [2.98, 8.37, 38.09], [0.41, 8.38, 38.02], [0.41, 8.37, 35.59], [2.98, 8.38, 35.74], [2.98, 8.38, 33.11], [0.41, 8.38, 33.11], [0.41, 8.37, 30.53], [2.98, 8.35, 30.31], [2.95, 8.07, 27.85], [0.54, 7.97, 28.25]], "largest_force_eV_per_A": 0.042}, "notes_on_the_results": {"warnings": ["The joined cell has rearranged, moving an atom of Mg in Mg₄Nb₂O₉ by 1.9 Å, and another search could end elsewhere."]}, "run_times": ["structure search with the learned potential PET-MAD and D3 (185 atoms): 317 s on 16 vCPUs (Intel Xeon).", "r²SCAN+rVV10 potentials and edges of a bulk crystal in our DFT code (30 atoms): 8 s on 16 vCPUs (AMD EPYC).", "HSE06 band edges of a bulk crystal in our DFT code (30 atoms): 11 s on 60 vCPUs (AMD EPYC).", "r²SCAN+rVV10 relaxation of a slab in our DFT code, 4 runs (50 to 185 atoms): 682 to 4,618 s each on 16 vCPUs (Intel Xeon).", "r²SCAN+rVV10 single point of a slab in our DFT code (185 atoms): 1,007 s on 60 vCPUs (Intel Xeon).", "r²SCAN+rVV10 relaxation of a slab in our DFT code (135 atoms): 201 s on 16 vCPUs (Intel Xeon).", "r²SCAN+rVV10 single point of a slab in our DFT code (135 atoms): 452 s on 16 vCPUs (Intel Xeon).", "r²SCAN+rVV10 single point of a slab in our DFT code (50 atoms): 332 s on 16 vCPUs (Intel Xeon)."]}